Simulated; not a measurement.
{"material": "Pn-3m Ag₂O(110) on R-3c AlF₃(10-14)", "family": "junctions of semiconductors and insulators", "design": {"substrate": "AlF3", "film": "Ag2O", "fit": 1}, "method": "One abrupt interface between two stoichiometric slabs in vacuum, at 0 K, with the film strained to the substrate. Indices are on the axes of each space group's standard setting. Each crystal was relaxed beforehand in r²SCAN+rVV10 in VASP. The learned potential PET-MAD ranked its faces and endings, and with D3 chose the arrangement, and but for magnetic metals and some other magnets set the film's thinning and inner displacements and each slab's far face, which DFT holds as they are. r²SCAN+rVV10 in our DFT code (PAW, 480 eV, dipole correction) relaxed up to 6 Å on each side of the interface, and the same atoms of each slab alone, for up to three pairs of endings. The values are those of the pair with the highest work of separation less the cost of its two cuts, which is the potential's less what the bare slabs gain in DFT. Band edges are those of the unstrained bulk crystals in HSE06, plus any spin–orbit shift from r²SCAN in VASP, lined up by the atoms' potentials in each slab's middle, and followed to the interface along any field there.", "check_against_measurements": {"summary": "The valence offsets were compared with published measurements on 103 pairs, whatever face was measured, and the conduction offsets on 40, many of them derived from measured gaps. They were 0.91 and 0.93 eV off (root mean square). Half of the valence offsets were within 0.38 eV, but 19 missed by over 1 eV, and the worst by 3.9 eV. Sorted afterwards, those with a face that is said to be made neutral by a partly filled plane, or with a warning of a field, did no better than predicting no change, and those with a gap of over 6 eV were about 1.2 eV off. The work and the dipole are unchecked. About a fifth of the library was added after this comparison: most of its magnets, ordered alloys and semimetals, every crystal of over 24 atoms, and those with Pr, Nd or a noble gas.", "properties": {"valence offset": {"bar": "missed, with a mean error in a change of 0.92 eV, against a bar of 0.35 and 1.76 for predicting no change", "least_change_taken_as_resolved": "0.95 eV"}, "conduction offset": {"bar": "missed, with a mean error in a change of 0.70 eV, against a bar of 0.35 and 1.42 for predicting no change", "least_change_taken_as_resolved": "0.95 eV"}}}, "known_limit": "Our DFT code often warns that a k-mesh, which is shifted off Γ, lacks the crystal's symmetry. For 107 bulk crystals with that warning, the HSE06 gaps were within 0.1 eV of VASP's. Its effect on the slabs is untested.", "warnings": ["Nothing tests how far the two crystals would react in time, or whether this interface could be grown. Other faces, endings or oxygen contents can give very different values."], "caution": "Some of these results are doubtful; see the notes after them.", "substrate": {"formula": "AlF3", "space_group": "R-3c", "lattice_lengths_A": [4.795, 4.795, 12.48], "face": "(10-14)", "cells_in_the_ending": 1, "outer_planes_before_relaxing": "F₂, Al₂F₂ at 1.5 Å, F₂ at 2.5 Å, F₂ at 3.0 Å", "on_the_relaxed_bare_face": "each element's outermost atom lies at a depth of 0.0 Å for F and 1.4 Å for Al", "hse06_gap_eV": 10.75, "r2scan_rvv10_gap_without_spin_orbit_coupling_eV": 9.22, "spin_orbit_coupling_included": false, "bare_ionisation_energy_eV": 14.1, "bare_electron_affinity_eV": 3.36}, "film": {"formula": "Ag2O", "space_group": "Pn-3m", "lattice_lengths_A": [4.729, 4.729, 4.729], "face": "(110)", "cells_in_the_ending": 1, "outer_planes_before_relaxing": "Ag, Ag₂O₂ at 1.7 Å (the cut goes through a plane of Ag₂, and leaves it partly filled, with Ag)", "on_the_relaxed_bare_face": "each element's outermost atom lies at a depth of 0.0 Å for Ag and 0.5 Å for O", "note": "The lattice lengths are the unstrained crystal's, and the bare levels the strained film's.", "hse06_gap_eV": 1.03, "r2scan_rvv10_gap_without_spin_orbit_coupling_eV": 0.24, "spin_orbit_coupling_included": true, "bare_ionisation_energy_eV": 5.13, "bare_electron_affinity_eV": 4.1}, "fit": "1 cell of Ag₂O(110) on 1 of AlF₃(10-14), with [001] along [1-210], in 33.2 Å² and 106 atoms; the film is strained by +3.6% and +1.4% in the plane and −5.1% along its normal", "values": {"valence_offset_eV": 9.18, "conduction_offset_eV": -0.53, "work_of_separation_J_per_m2": 0.25, "shortest_distance_across_A": 2.75, "interface_dipole_eV": 0.21, "alignment": "straddling (type I), with the lower conduction edge in Ag₂O and the higher valence edge in Ag₂O"}, "standard_errors": {"valence_offset_eV": 0.09, "conduction_offset_eV": 0.09, "interface_dipole_eV": 0.1, "shortest_distance_across_A": 0.02}, "definitions": {"valence_offset_eV": "The film's valence edge less the substrate's.", "conduction_offset_eV": "The film's conduction edge less the substrate's.", "work_of_separation_J_per_m2": "The energy to part the interface into two relaxed slabs, with the film still strained.", "shortest_distance_across_A": "The shortest distance between an atom of the substrate and one of the film.", "interface_dipole_eV": "How far joining raises the film's levels against the substrate's, from where a common vacuum level puts them.", "standard_errors": "Rough allowances for tied endings, a field in a slab, charge in r²SCAN's bands or a semimetal's gap on the k-mesh. They aren't statistical, and leave out the method's own error."}, "search": ["the learned potential PET-MAD, with D3's dispersion, relaxed 32 placings of 3 pairs of endings, and has a work of separation of 0.51 J/m² for this one", "AlF₃ ends, before relaxing and in one cell of its face, in F₂, Al₂F₂ at 1.5 Å, F₂ at 2.5 Å, F₂ at 3.0 Å", "Ag₂O ends, before relaxing and in one cell of its face, in Ag, Ag₂O₂ at 1.7 Å (the cut goes through a plane of Ag₂, and leaves it partly filled, with Ag)"], "other_endings": ["in the same DFT with AlF₃ ending in F₂, Al₂F₂ at 1.0 Å, F₂ at 2.0 Å, F₂ at 2.5 Å, which ranks 0.01 J/m² behind: valence offset +9.36 eV, conduction offset −0.36 eV, dipole +0.39 eV and work of separation 0.25 J/m², with a bare ionisation energy of 14.09 eV for AlF₃ and Ag–F nearest across (its joined cell's furthest atom, of Ag, moved 1.30 Å; less sure, for a rearranged joined cell and a rearranged bare slab)", "in the same DFT with AlF₃ ending in F, F at 0.5 Å, Al₂F₂ at 1.5 Å, F₂ at 2.5 Å (the cut goes through a plane of F₂, and leaves it partly filled, with F), which ranks 0.02 J/m² behind: valence offset +9.37 eV, conduction offset −0.34 eV, dipole +0.40 eV and work of separation 0.24 J/m², with a bare ionisation energy of 14.10 eV for AlF₃ and Ag–F nearest across (its joined cell's furthest atom, of F, moved 1.68 Å; less sure, for a rearranged joined cell and a rearranged bare slab)", "another pair of endings ties with the first, in this ranking or in the potential's alone, so its values could have come first"], "bonding": "shortest distance across 2.75 Å (Ag–F, the film's atom first); contacts within 1.17 times their covalent radii and 0.7 Å of both atoms' shortest: none", "structure": {"cell_A": [[4.795, 0.0, 0.0], [0.0, 6.925, 0.0], [0.0, 0.0, 57.6]], "symbols": "F F Al Al F F F F F F Al Al F F F F F F Al Al F F F F F F Al Al F F F F F F Al Al F F F F F F Al Al F F F F F F Al Al F F F F F F Al Al F F F F Ag Ag Ag O O Ag Ag Ag Ag O O Ag Ag Ag Ag O O Ag Ag Ag Ag O O Ag Ag Ag Ag O O Ag Ag Ag Ag O O Ag Ag Ag Ag O O Ag", "substrate_atoms": 64, "positions_from_the_learned_potential_A": [[1.79, 1.23, 7.33], [2.83, 4.65, 7.27], [2.38, 1.04, 8.85], [2.4, 4.49, 8.84], [2.91, 2.76, 8.97], [1.91, 6.23, 8.97], [0.89, 4.07, 9.7], [3.9, 0.61, 9.7], [1.41, 1.34, 10.31], [3.39, 4.79, 10.29], [0.01, 4.33, 11.27], [4.78, 0.87, 11.27], [0.5, 6.07, 11.29], [4.29, 2.6, 11.3], [3.33, 0.43, 12.24], [1.46, 3.92, 12.24], [3.84, 4.59, 12.77], [0.94, 1.13, 12.79], [2.4, 0.71, 13.76], [2.4, 4.18, 13.76], [2.88, 2.44, 13.76], [1.91, 5.91, 13.76], [0.96, 3.77, 14.76], [3.84, 0.31, 14.76], [1.44, 0.98, 15.26], [3.35, 4.44, 15.26], [4.8, 4.03, 16.26], [4.8, 0.57, 16.26], [0.48, 5.76, 16.26], [4.31, 2.3, 16.26], [3.35, 0.16, 17.25], [1.44, 3.63, 17.25], [3.84, 4.3, 17.76], [0.96, 0.83, 17.76], [2.4, 0.43, 18.75], [2.4, 3.89, 18.75], [2.88, 2.16, 18.75], [1.91, 5.62, 18.75], [0.96, 3.48, 19.75], [3.84, 0.02, 19.75], [1.44, 0.69, 20.25], [3.35, 4.15, 20.25], [4.8, 3.75, 21.25], [4.8, 0.29, 21.25], [0.48, 5.48, 21.25], [4.31, 2.02, 21.25], [3.34, 6.78, 22.25], [1.46, 3.32, 22.24], [3.88, 4.02, 22.81], [0.91, 0.55, 22.81], [2.38, 0.12, 23.72], [2.41, 3.59, 23.71], [2.91, 1.85, 23.75], [1.88, 5.31, 23.76], [0.99, 3.11, 24.72], [3.8, 6.55, 24.74], [1.52, 0.39, 25.35], [3.28, 3.86, 25.34], [4.79, 3.41, 26.13], [4.79, 6.89, 26.13], [0.49, 5.15, 26.13], [4.25, 1.69, 26.04], [0.57, 3.18, 27.68], [4.36, 6.81, 27.74], [4.76, 1.67, 50.33], [1.73, 6.75, 49.52], [1.72, 3.52, 49.51], [2.64, 1.68, 49.8], [0.5, 5.14, 49.62], [3.96, 5.14, 48.08], [3.54, 1.66, 47.85], [1.43, 3.4, 46.44], [1.42, 6.86, 46.44], [2.58, 5.13, 46.52], [0.29, 1.67, 46.42], [3.78, 1.66, 44.85], [3.78, 5.12, 44.85], [1.39, 6.85, 43.27], [1.38, 3.39, 43.26], [2.48, 1.66, 43.26], [0.28, 5.13, 43.26], [3.78, 5.12, 41.68], [3.78, 1.66, 41.68], [1.39, 3.39, 40.09], [1.38, 6.86, 40.09], [2.48, 5.12, 40.09], [0.28, 1.66, 40.09], [3.78, 1.66, 38.5], [3.78, 5.12, 38.5], [1.39, 6.85, 36.92], [1.38, 3.39, 36.92], [2.48, 1.66, 36.92], [0.28, 5.13, 36.92], [3.78, 5.12, 35.33], [3.78, 1.66, 35.33], [1.43, 3.4, 33.73], [1.43, 6.86, 33.74], [2.57, 5.13, 33.68], [0.29, 1.67, 33.77], [3.73, 1.67, 32.19], [3.98, 5.12, 32.15], [1.74, 6.77, 30.73], [1.71, 3.44, 30.73], [2.69, 1.65, 30.37], [0.58, 5.11, 30.69], [4.79, 1.6, 29.59]], "relaxed_positions_A": [[1.79, 1.23, 7.33], [2.83, 4.65, 7.27], [2.38, 1.04, 8.85], [2.4, 4.49, 8.84], [2.91, 2.76, 8.97], [1.91, 6.23, 8.97], [0.89, 4.07, 9.7], [3.9, 0.61, 9.7], [1.41, 1.34, 10.31], [3.39, 4.79, 10.29], [0.01, 4.33, 11.27], [4.78, 0.87, 11.27], [0.5, 6.07, 11.29], [4.29, 2.6, 11.3], [3.33, 0.43, 12.24], [1.46, 3.92, 12.24], [3.84, 4.59, 12.77], [0.94, 1.13, 12.79], [2.4, 0.71, 13.76], [2.4, 4.18, 13.76], [2.88, 2.44, 13.76], [1.91, 5.91, 13.76], [0.96, 3.77, 14.76], [3.84, 0.31, 14.76], [1.44, 0.98, 15.26], [3.35, 4.44, 15.26], [4.8, 4.03, 16.26], [4.8, 0.57, 16.26], [0.48, 5.76, 16.26], [4.31, 2.3, 16.26], [3.35, 0.16, 17.25], [1.44, 3.63, 17.25], [3.84, 4.3, 17.76], [0.96, 0.83, 17.76], [2.4, 0.43, 18.75], [2.4, 3.89, 18.75], [2.88, 2.16, 18.75], [1.91, 5.62, 18.75], [0.96, 3.48, 19.75], [3.84, 0.02, 19.75], [1.44, 0.69, 20.25], [3.35, 4.15, 20.25], [4.8, 3.75, 21.25], [4.8, 0.29, 21.25], [0.48, 5.48, 21.25], [4.31, 2.02, 21.25], [3.34, 6.8, 22.24], [1.47, 3.34, 22.22], [3.86, 4.01, 22.77], [0.93, 0.55, 22.78], [2.37, 0.13, 23.76], [2.42, 3.6, 23.74], [2.88, 1.86, 23.74], [1.89, 5.32, 23.73], [0.97, 3.16, 24.68], [3.79, 6.59, 24.73], [1.45, 0.38, 25.32], [3.32, 3.86, 25.31], [4.85, 3.42, 26.16], [4.73, 6.9, 26.2], [0.45, 5.17, 26.17], [4.26, 1.72, 26.07], [0.99, 3.06, 27.48], [4.01, 6.75, 27.67], [4.8, 1.68, 50.12], [1.77, 6.76, 49.31], [1.76, 3.53, 49.3], [2.68, 1.68, 49.59], [0.54, 5.15, 49.41], [4.0, 5.14, 47.87], [3.58, 1.67, 47.64], [1.47, 3.41, 46.23], [1.46, 6.86, 46.23], [2.62, 5.14, 46.31], [0.33, 1.68, 46.21], [3.82, 1.67, 44.64], [3.82, 5.13, 44.64], [1.43, 6.86, 43.06], [1.42, 3.4, 43.05], [2.52, 1.67, 43.05], [0.32, 5.13, 43.05], [3.82, 5.13, 41.47], [3.82, 1.67, 41.47], [1.43, 3.4, 39.88], [1.42, 6.86, 39.88], [2.52, 5.13, 39.88], [0.32, 1.67, 39.88], [3.82, 1.67, 38.29], [3.82, 5.13, 38.29], [1.43, 6.86, 36.71], [1.42, 3.4, 36.71], [2.52, 1.67, 36.71], [0.32, 5.13, 36.71], [3.82, 5.13, 35.12], [3.82, 1.67, 35.12], [1.47, 3.4, 33.57], [1.47, 6.86, 33.58], [2.62, 5.13, 33.46], [0.32, 1.67, 33.55], [3.62, 1.66, 32.1], [4.06, 5.12, 31.94], [1.78, 6.73, 30.53], [1.76, 3.49, 30.53], [2.69, 1.65, 30.18], [0.56, 5.12, 30.36], [4.82, 1.62, 29.61]], "largest_force_eV_per_A": 0.048}, "notes_on_the_results": {"warnings": ["Ag₂O's bare levels, and so the dipole, are those of its partly filled plane, and may be far from a real surface's. So may the line-up, where the crystals hardly bond.", "The joined cell has rearranged, moving an atom of F in AlF₃ by 2.1 Å and an atom of Ag in Ag₂O by 1.3 Å, and another search could end elsewhere.", "Alone, the slab of AlF₃ has rearranged, moving an atom of F by 1.9 Å, much as in the joined cell. Its bare levels are that slab's, and the work is measured against it.", "Alone, the slab of Ag₂O has rearranged, moving an atom of Ag by 1.3 Å, much as in the joined cell. Its bare levels are that slab's, and the work is measured against it."]}, "run_times": ["structure search with the learned potential PET-MAD and D3 (106 atoms): 507 s on 16 vCPUs (AMD EPYC).", "r²SCAN+rVV10 potentials and edges of a bulk crystal in our DFT code, 2 runs (6 to 8 atoms): 4 to 9 s each on 16 vCPUs (AMD EPYC).", "HSE06 band edges of a bulk crystal in our DFT code, 2 runs (6 to 8 atoms): 6 to 10 s each on 16 vCPUs (AMD EPYC, Intel Xeon).", "r²SCAN+rVV10 relaxation of a slab in our DFT code, 7 runs (42 to 106 atoms): 41 to 425 s each on 16 vCPUs (AMD EPYC, Intel Xeon).", "r²SCAN+rVV10 single point of a slab in our DFT code, 7 runs (42 to 106 atoms): 57 to 273 s each on 16 vCPUs (Intel Xeon)."]}